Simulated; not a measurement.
{"solid": "Ti3B4", "about": "A crystal that was tested as a rival to conductors in their atomic layer deposition. It may be unstable, or no solid at these temperatures. It was relaxed from a database's structure, with no shaking. No other forms were searched, so this needn't be the lowest or the usual one.", "method": "Plane-wave PAW DFT, with no Hubbard U or spin–orbit coupling. rev-vdW-DF2 made the structures, and the other functionals are single points on those. Each energy had a search for lower electronic states, and is extrapolated to no smearing. optB88-vdW is close kin to rev-vdW-DF2, so their agreement shows little, and RPBE has no dispersion, which leaves layered and molecular crystals strained or unbound. Every functional's thermal terms come from rev-vdW-DF2's harmonic phonons (by phonopy), at a fixed volume, with no electronic, magnetic or configurational entropy. Melting, sublimation and other changes of phase are ignored.", "lab_check": "This sort of solid hasn't been checked against measurements here.", "formation_in_eV_an_atom": {"from": "solid Ti and α-boron", "static_energy": {"rev-vdW-DF2": -0.961, "r²SCAN+rVV10": -1.018, "optB88-vdW": -0.932, "RPBE": -0.92}, "agreement_on_that": "The methods agree on the sign, and range over 0.10 eV an atom, or 10% of their mean.", "enthalpy_at_298_K": {"rev-vdW-DF2": -0.966, "r²SCAN+rVV10": -1.023, "optB88-vdW": -0.937, "RPBE": -0.925}, "free_energy_at_200_°C": {"rev-vdW-DF2": -0.944, "r²SCAN+rVV10": -1.001, "optB88-vdW": -0.915, "RPBE": -0.904}, "free_energy_at_300_°C": {"rev-vdW-DF2": -0.939, "r²SCAN+rVV10": -0.997, "optB88-vdW": -0.911, "RPBE": -0.899}, "free_energy_at_400_°C": {"rev-vdW-DF2": -0.935, "r²SCAN+rVV10": -0.992, "optB88-vdW": -0.906, "RPBE": -0.895}}, "in_rev-vdW-DF2": {"space_group": "Immm (71)", "volume_in_Å³_an_atom": 9.64, "shortest_distances_in_Å": {"B–B": 1.764, "B–Ti": 2.323, "Ti–Ti": 2.839}, "structure": {"cell": {"a_Å": 3.031, "b_Å": 3.251, "c_Å": 7.202, "alpha": 103.043, "beta": 102.146, "gamma": 90.0}, "fractional_positions": "Ti 0.8145 0.3145 0.6290; Ti 0.1855 0.6855 0.3710; Ti 0.5000 0.5000 0.0000; B 0.6319 0.1319 0.2638; B 0.3681 0.8681 0.7362; B 0.0644 0.0644 0.1288; B 0.9356 0.9356 0.8712"}, "phonons": {"atoms_in_the_supercell": 56, "highest_in_cm⁻¹_with_no_LO–TO_splitting": 831, "zero_point_energy_in_eV_an_atom": 0.088, "entropy_at_298_K_in_J/K_a_mole_of_formula_units": 82.1}}, "run_times": ["rev-vdW-DF2 relaxation of a crystal (7 atoms): 13 s on 16 vCPUs (AMD EPYC).", "rev-vdW-DF2 single point, with a search for lower electronic states (7 atoms): 21 s on 16 vCPUs (AMD EPYC).", "r²SCAN+rVV10 single point, with a search for lower electronic states (7 atoms): 29 s on 16 vCPUs (AMD EPYC).", "optB88-vdW single point, with a search for lower electronic states (7 atoms): 19 s on 16 vCPUs (AMD EPYC).", "RPBE single point, with a search for lower electronic states (7 atoms): 17 s on 16 vCPUs (AMD EPYC).", "rev-vdW-DF2 forces for phonopy's finite displacements, in the DFT code (56 atoms): 136 s on 16 vCPUs (AMD EPYC)."]}